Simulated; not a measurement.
{"property": "how strain changes a point defect's energies", "host": "4H-SiC", "formula": "SiC", "defect": "P on a site of C paired with an interstitial O", "symbol": "P_C–O_i", "method": "Plane-wave PAW DFT, in a supercell of 160 sites with one k-point away from Γ, Gaussian smearing of 0.01 eV and no symmetry, at 0 K and without vibrations, dispersion or spin–orbit coupling. Each charge starts from its own lowest site, structure and spin, which a search of many sites, rebonded shapes and random moves had found in r²SCAN and HSE06, without strain and with an older build. HSE06 relaxed the atoms to 0.005 eV/Å without strain, and to 0.01 at each strain of the series. DD-r²SCAN and r²SCAN each moved the atoms again, without strain. Each method has its own lattice and elastic constants, and its cutoff's middle is 510 eV in HSE06, 570 eV in DD-r²SCAN and 570 eV in r²SCAN. DD-r²SCAN is a dielectric-dependent global hybrid on r²SCAN, whose 15.1% of exact exchange is the inverse of r²SCAN's optical permittivity. G₀W₀ gives only the slope of the host's gap, on r²SCAN's orbitals and lattice and among 6×6×2 k-points. Each relaxed cell was searched for lower electronic states. A strained one starts from the unstrained structure and magnetic order, so another form may come lower under strain. Dipoles come from the stress less the perfect supercell's, averaged over the defect's own symmetry. Charged formation energies have Kumagai and Oba's correction, with r²SCAN's static permittivity and its slope in the strain. Their dipoles take the band edge's own slope, in place of the program's estimated offset.", "known_error": "Against measurements, and as a share of their mean size, HSE06 missed the volumes of 12 dopants in Si, Ge, GaAs and diamond by 20% on average, the pressure shifts of 16 levels in Si, Ge, GaAs and InP by 19%, and the traceless dipoles of 6 defects in Si and diamond by 26%, with every clear sign right. Most of those levels' shifts are largely the band's own. No other host was checked, and so no oxide or nitride.", "definitions": "Strain and stress are positive in tension. The conventional cell's a lies along x and its b in the plane of x and y, and tensors are listed as xx, yy, zz, yz, xz and xy. The elastic dipole is minus the formation energy's slope in the strain, with the atoms' chemical potentials fixed. The relaxation volume is that energy's slope in the pressure, where 1 Å³ is 6.24 meV/GPa. It's the crystal's change of volume at a fixed number of sites. An atom's listed neighbours are only its nearest, and may leave out bonds that are over about a tenth longer. A charged defect's values depend on where its electrons go, and have the Fermi level tied to the valence band's top unless they name the conduction band. Where a strain splits either edge, dipoles and slopes take its mean, while the series takes the highest valence state and the lowest conduction one. Under biaxial strain the crystal is a film on the named plane with a free face, and under uniaxial stress a bar along the named direction with free sides, both by linear elasticity. Slopes are for the printed orientation under each equivalent plane or direction. The series takes at each sign the one that lowers the energy most, as if the defect could turn. The values hold only for the printed form and its copies under the host's symmetry. Any form on an unlike site or along an unlike bond (basal instead of along c, or the reverse) wasn't strained, though it can lie close in energy and have slopes of the other sign.", "notes": ["By the search it can also take the charge +1, at which it wasn't strained."], "host_crystal": {"space_group": "P6_3mc", "a_b_c_Å": {"HSE06": [3.073, 3.073, 10.056], "DD-r²SCAN": [3.069, 3.069, 10.048], "r²SCAN": [3.078, 3.078, 10.077]}, "volume_per_atom_Å3": {"HSE06": 10.28, "DD-r²SCAN": 10.25, "r²SCAN": 10.33}, "bulk_modulus_GPa": {"HSE06": 232, "DD-r²SCAN": 235, "r²SCAN": 227}, "elastic_constants_in_HSE06_GPa": {"C11": 528, "C12": 115, "C13": 57, "C33": 577, "C44": 171, "C66": 207}, "band_gap_eV": {"HSE06": 3.15, "DD-r²SCAN": 3.51, "r²SCAN": 2.61}, "gap_under_pressure_meV_per_GPa": {"HSE06": 2.3, "DD-r²SCAN": 3.0, "r²SCAN": 2.3, "G₀W₀": 4.4}, "dipole_to_add_per_unit_charge_for_the_conduction_band_in_HSE06_eV": [-2.6, -2.6, 6.8, 0.0, 0.0, 0.0]}, "states": [{"charge": -1, "net_spin_μB": 0, "structure_in_HSE06": {"point_group_within_0.1_Å": "m", "in_words": "One P has 4 Si at 2.14 to 2.19 Å, and lies on a site of C, which in the perfect crystal has 4 neighbours at a mean 1.88 Å. One O lies between the sites, with 3 Si at 1.64 to 1.73 Å. The host's other largest moves are Si by 0.34 Å.", "nearest_atoms_Å": ["P 0.00 -1.82 -0.60", "O 0.00 1.82 0.60", "Si 0.00 0.24 0.13", "Si 1.45 2.58 0.06", "Si -1.46 2.57 0.05", "Si -1.73 -2.86 0.11", "Si 1.73 -2.86 0.11", "Si 0.00 -1.85 -2.74"]}, "Bader_charges_and_volumes_in_HSE06": "P -2.13 e and 21.2 Å³; O -1.78 e and 8.5 Å³; the perfect host's C -2.86 e and 16.3 Å³; the perfect host's Si +2.86 e and 4.3 Å³", "elastic_dipole_eV": {"HSE06": [28.9, 30.4, 35.3, 0.7, 0.0, 0.0], "DD-r²SCAN": [29.5, 31.1, 36.2, 0.7, 0.0, 0.0], "r²SCAN": [28.8, 30.3, 35.4, 0.6, 0.0, 0.0]}, "relaxation_volume_Å3": {"HSE06": 21.8, "DD-r²SCAN": 22.0, "r²SCAN": 22.3}, "relaxation_volume_with_the_Fermi_level_at_the_conduction_band_Å3": {"HSE06": 21.4, "DD-r²SCAN": 21.5, "r²SCAN": 21.9}, "slopes_of_the_formation_energy": {"meV_per_%_of_biaxial_strain": {"(0 0 1)": {"HSE06": -523, "DD-r²SCAN": -540, "r²SCAN": -529}}, "meV_per_%_of_strain_under_uniaxial_stress": {"[1 0 0]": {"HSE06": -198, "DD-r²SCAN": -206, "r²SCAN": -203}, "[1 1 0], [0 1 0]": {"HSE06": -211, "DD-r²SCAN": -220, "r²SCAN": -216}}}}], "agreement_of_the_methods": "Each of the defect's volumes and slopes has 3 methods. Of the 5 that aren't close to zero, they agree on every sign, and their range is a median 3% of the largest size.", "series_in_HSE06": {"hydrostatic_pressure": {"volume_change_%": [-1.5, 0.0, 1.5], "pressure_GPa": [3.6, 0.0, -3.38], "band_gap_eV": [3.153, 3.146, 3.138], "charge_-1": {"change_in_formation_energy_meV": [481, 0, -468], "mean_distance_from_P_to_its_4_nearest_Si_Å": [2.144, 2.153, 2.163], "mean_distance_from_O_to_its_3_nearest_Si_Å": [1.694, 1.698, 1.702]}}, "biaxial_strain_on_(0 0 1)": {"strain_%": [-2.0, -1.0, 0.0, 1.0, 2.0], "stress_GPa": [-13.7, -6.58, 0.0, 6.06, 11.62], "volume_change_per_unit_strain": 1.8, "band_gap_eV": [2.986, 3.073, 3.146, 3.145, 3.042], "rise_of_the_valence_top_beyond_its_mean_slope_meV": [13, 3, 0, 64, 161], "charge_-1": {"change_in_formation_energy_meV": [1044, 523, 0, -584, -1195], "mean_distance_from_P_to_its_4_nearest_Si_Å": [2.13, 2.141, 2.153, 2.166, 2.178], "mean_distance_from_O_to_its_3_nearest_Si_Å": [1.688, 1.693, 1.698, 1.702, 1.706]}}, "uniaxial_stress_along_[1 0 0]_unless_another_is_named": {"strain_%": [-1.0, 0.0, 1.0], "stress_GPa": [-5.12, 0.0, 4.87], "volume_change_per_unit_strain": 0.71, "band_gap_eV": [3.04, 3.146, 3.069], "rise_of_the_valence_top_beyond_its_mean_slope_meV": [55, 0, 50], "charge_-1": {"direction": ["[1 0 0]", null, "[1 1 0]"], "change_in_formation_energy_meV": [143, 0, -261], "mean_distance_from_P_to_its_4_nearest_Si_Å": [2.149, 2.153, 2.158], "mean_distance_from_O_to_its_3_nearest_Si_Å": [1.694, 1.698, 1.698]}}}, "run_times": ["HSE06 relaxation and search for lower states of the perfect supercell, in the DFT code (160 atoms): 21 s on one H100.", "HSE06 relaxation and search for lower states, in the DFT code (161 atoms): 736 s on 8 vCPUs (AMD EPYC).", "HSE06 relaxations and searches for lower states under strain of the perfect supercell, in the DFT code, 4 runs (160 atoms): 33 to 60 s each on one H200.", "HSE06 relaxations and searches for lower states under strain, in the DFT code (161 atoms): 10,288 s on 8 vCPUs (Intel Xeon).", "DD-r²SCAN relaxation and search for lower states of the perfect supercell, in the DFT code (160 atoms): 26 s on one H100.", "DD-r²SCAN relaxation and search for lower states, in the DFT code (161 atoms): 1,686 s on 8 vCPUs (AMD EPYC 9755).", "r²SCAN relaxation and search for lower states of the perfect supercell, in the DFT code (160 atoms): 89 s on 8 vCPUs (AMD EPYC).", "r²SCAN relaxation and search for lower states, in the DFT code (161 atoms): 124 s on 8 vCPUs (Intel Xeon)."]}